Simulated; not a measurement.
{"series": "added F (1 for each (1×1) cell), on bare (100) faces of the class: metallic nitride", "what_changes": "the material, and with it the slab's cell and thickness", "about": "These values are gathered from the members' own records, and the series may have further members that aren't given here. A pair of members is compared in the methods that have both. The methods disagree on it if two put it in opposite orders, each by more than any stated margin, and it's otherwise too close to tell if one is within that margin. Signs are counted likewise. A percentage is null where the mean size is within the margin. Agreement between methods doesn't show that they're right.", "quantities": [{"quantity": "the mean energy of 1/2 F₂(g) → F(surface), in eV", "methods_and_checks": [{"for": ["bare HfN(100), at 9.8 per nm²", "bare NbN(100), at 10.3 per nm²", "bare TiN(100), at 11.2 per nm²", "bare VN(100), at 11.9 per nm²", "bare ZrN(100), at 9.5 per nm²"], "about": "r²SCAN+rVV10, on the lowest structures that a search on learned potentials and DFT's relaxations found. A mean or a change counts from the starting surface. RPBE and rev-vdW-DF2 are single points on the r²SCAN+rVV10 structures and lattice, and of those only rev-vdW-DF2 has dispersion. The cell keeps the untreated lattice, so a modified layer can be strained. Energies have no zero-point, thermal or spin–orbit terms, and none is a barrier. These values haven't been checked against measurements."}, {"for": ["bare cubic TaN(100), at 10.4 per nm²"], "about": "r²SCAN+rVV10, on the lowest structures that a search on learned potentials and DFT's relaxations found. A mean or a change counts from the starting surface. RPBE and rev-vdW-DF2 are single points on the r²SCAN+rVV10 structures and lattice, and of those only rev-vdW-DF2 has dispersion. The cell keeps the untreated lattice, so a modified layer can be strained. Energies have no zero-point, thermal or spin–orbit terms, and none is a barrier. These values haven't been checked against measurements. "}], "members": [{"member": "bare HfN(100), at 9.8 per nm²", "note": "Back bonds broken in the cell: 5. Added atoms that lie beneath a neighbour: 0. Atoms other than H, N, O, S and halogens that lie over 1.2 Å from the starting places that they best match: 1 Hf (up to 5.7 Å; 1 lifted by over 1.5 Å, and at most 2.6). New bonds among the surface's own atoms: 1 Hf–N. Its own record lists a doubt.", "r²SCAN+rVV10": -5.28, "RPBE": -4.69, "rev-vdW-DF2": -4.88}, {"member": "bare NbN(100), at 10.3 per nm²", "note": "Back bonds broken in the cell: 5. Added atoms that lie beneath a neighbour: 0. Atoms other than H, N, O, S and halogens that lie over 1.2 Å from the starting places that they best match: 1 Nb (up to 5.4 Å; 1 lifted by over 1.5 Å, and at most 2.3). New bonds among the surface's own atoms: 1 Nb–N. Its own record lists a doubt.", "r²SCAN+rVV10": -4.28, "RPBE": -3.73, "rev-vdW-DF2": -3.99}, {"member": "bare TiN(100), at 11.2 per nm²", "note": "The added atoms lie on the surface, and break none of its back bonds. Its own record lists a doubt.", "r²SCAN+rVV10": -4.32, "RPBE": -3.74, "rev-vdW-DF2": -3.99}, {"member": "bare VN(100), at 11.9 per nm²", "note": "Back bonds broken in the cell: 8. Added atoms that lie beneath a neighbour: 0. Atoms other than H, N, O, S and halogens that lie over 1.2 Å from the starting places that they best match: 2 V (up to 5.1 Å; 1 lifted by over 1.5 Å, and at most 2.2). New bonds among the surface's own atoms: 1 V–N. Its own record lists a doubt.", "r²SCAN+rVV10": -3.8, "RPBE": -3.21, "rev-vdW-DF2": -3.43}, {"member": "bare ZrN(100), at 9.5 per nm²", "note": "Back bonds broken in the cell: 5. Added atoms that lie beneath a neighbour: 0. Atoms other than H, N, O, S and halogens that lie over 1.2 Å from the starting places that they best match: 1 Zr (up to 5.7 Å; 1 lifted by over 1.5 Å, and at most 2.6). New bonds among the surface's own atoms: 1 Zr–N. Its own record lists a doubt.", "r²SCAN+rVV10": -4.95, "RPBE": -4.39, "rev-vdW-DF2": -4.6}, {"member": "bare cubic TaN(100), at 10.4 per nm²", "note": "The added atoms lie on the surface, and break none of its back bonds. Its own record lists a doubt.", "r²SCAN+rVV10": -4.71, "RPBE": -4.1, "rev-vdW-DF2": -4.41}], "agreement": {"margin": 0.03, "all methods": {"on_each_member's_sign": {"agree": 6, "disagree": 0}, "on_each_pair's_order": {"agree": 14, "disagree": 0, "too_close_to_tell": 1}}, "RPBE against r²SCAN+rVV10": {"on_each_member's_sign": {"agree": 6, "disagree": 0}, "on_each_pair's_order": {"agree": 14, "disagree": 0, "too_close_to_tell": 1}, "mean_difference": 0.58, "mean_absolute_difference_as_percent_of_the_mean_size": 12.7, "mean_absolute_difference_in_changes_between_members_as_percent_of_their_mean_size": 4.1}, "rev-vdW-DF2 against r²SCAN+rVV10": {"on_each_member's_sign": {"agree": 6, "disagree": 0}, "on_each_pair's_order": {"agree": 14, "disagree": 0, "too_close_to_tell": 1}, "mean_difference": 0.34, "mean_absolute_difference_as_percent_of_the_mean_size": 7.5, "mean_absolute_difference_in_changes_between_members_as_percent_of_their_mean_size": 8.0}}}, {"quantity": "the change of the work function, in eV", "methods_and_checks": [{"for": ["bare HfN(100), at 9.8 per nm²", "bare NbN(100), at 10.3 per nm²", "bare VN(100), at 11.9 per nm²", "bare ZrN(100), at 9.5 per nm²"], "about": "r²SCAN+rVV10, on the lowest structures that a search on learned potentials and DFT's relaxations found. A mean or a change counts from the starting surface. RPBE and rev-vdW-DF2 are single points on the r²SCAN+rVV10 structures and lattice, and of those only rev-vdW-DF2 has dispersion. The cell keeps the untreated lattice, so a modified layer can be strained. Energies have no zero-point, thermal or spin–orbit terms, and none is a barrier. These values haven't been checked against measurements. A rebuilt layer's shift of levels depends on the structure that its search ended in, which all the methods share. In 76 such layers a second search moved it by a mean 22% (0.24 eV) in r²SCAN+rVV10, and by up to 2 eV, with a change of sign. It moved 78 plain overlayers' shifts by a mean 4%, and seven of those by 0.05 to 0.5 eV."}, {"for": ["bare TiN(100), at 11.2 per nm²"], "about": "r²SCAN+rVV10, on the lowest structures that a search on learned potentials and DFT's relaxations found. A mean or a change counts from the starting surface. RPBE and rev-vdW-DF2 are single points on the r²SCAN+rVV10 structures and lattice, and of those only rev-vdW-DF2 has dispersion. The cell keeps the untreated lattice, so a modified layer can be strained. Energies have no zero-point, thermal or spin–orbit terms, and none is a barrier. These values haven't been checked against measurements."}, {"for": ["bare cubic TaN(100), at 10.4 per nm²"], "about": "r²SCAN+rVV10, on the lowest structures that a search on learned potentials and DFT's relaxations found. A mean or a change counts from the starting surface. RPBE and rev-vdW-DF2 are single points on the r²SCAN+rVV10 structures and lattice, and of those only rev-vdW-DF2 has dispersion. The cell keeps the untreated lattice, so a modified layer can be strained. Energies have no zero-point, thermal or spin–orbit terms, and none is a barrier. These values haven't been checked against measurements. "}], "members": [{"member": "bare HfN(100), at 9.8 per nm²", "note": "Its own record lists a doubt.", "r²SCAN+rVV10": 2.67, "RPBE": 2.73, "rev-vdW-DF2": 2.5}, {"member": "bare NbN(100), at 10.3 per nm²", "note": "Its own record lists a doubt.", "r²SCAN+rVV10": 2.86, "RPBE": 2.8, "rev-vdW-DF2": 2.6}, {"member": "bare TiN(100), at 11.2 per nm²", "note": "Its own record lists a doubt.", "r²SCAN+rVV10": 4.49, "RPBE": 4.32, "rev-vdW-DF2": 4.14}, {"member": "bare VN(100), at 11.9 per nm²", "note": "Its own record lists a doubt.", "r²SCAN+rVV10": 3.13, "RPBE": 2.83, "rev-vdW-DF2": 2.64}, {"member": "bare ZrN(100), at 9.5 per nm²", "note": "Its own record lists a doubt.", "r²SCAN+rVV10": 3.07, "RPBE": 3.08, "rev-vdW-DF2": 2.85}, {"member": "bare cubic TaN(100), at 10.4 per nm²", "note": "Its own record lists a doubt.", "r²SCAN+rVV10": 3.99, "RPBE": 3.84, "rev-vdW-DF2": 3.63}], "agreement": {"margin": 0.03, "all methods": {"on_each_member's_sign": {"agree": 6, "disagree": 0}, "on_each_pair's_order": {"agree": 13, "disagree": 1, "too_close_to_tell": 1}}, "RPBE against r²SCAN+rVV10": {"on_each_member's_sign": {"agree": 6, "disagree": 0}, "on_each_pair's_order": {"agree": 13, "disagree": 1, "too_close_to_tell": 1}, "mean_difference": -0.102, "mean_absolute_difference_as_percent_of_the_mean_size": 3.7, "mean_absolute_difference_in_changes_between_members_as_percent_of_their_mean_size": 19.4}, "rev-vdW-DF2 against r²SCAN+rVV10": {"on_each_member's_sign": {"agree": 6, "disagree": 0}, "on_each_pair's_order": {"agree": 14, "disagree": 1}, "mean_difference": -0.308, "mean_absolute_difference_as_percent_of_the_mean_size": 9.2, "mean_absolute_difference_in_changes_between_members_as_percent_of_their_mean_size": 16.8}}}]}